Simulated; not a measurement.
{"formula": "Hf5Ru6In", "space_group": "Immm", "property": "plasma frequency and Fermi velocity", "method": {"name": "r²SCAN", "program": "The DFT code and BoltzTraP2 26.3.1", "known_error": "In our tests on 28 metals, its plasma frequencies missed the measured ones by 13% in the median and were mostly too high, most of all in the magnets Fe and FeSn, at 1.7 and 2.6 times the measured."}, "notes": ["BoltzTraP2 interpolated the bands from 454 irreducible k-points. The sums over the Fermi surface are at 300 K, without spin–orbit coupling. The plasma frequency is Drude's, unscreened. All electrons are taken to have one mean free path λ, which isn't calculated. Correlations that make electrons heavier are left out."], "values": {"plasma_frequency_eV": 3.69, "rms_fermi_velocity_1e5_m_per_s": 6.45, "resistivity_times_mean_free_path_1e-16_ohm_m2": 24.1, "lowest_plasma_frequency_eV": 3.53, "highest_plasma_frequency_eV": 3.97, "resistivity_times_mean_free_path_along_best_axis_1e-16_ohm_m2": 21.0, "resistivity_times_mean_free_path_along_worst_axis_1e-16_ohm_m2": 26.1}, "structure": {"cell": {"a": 4.554, "b": 6.462, "c": 13.642}, "sites": [["Hf", "2a", 0, 0, 0], ["Hf", "4i", 0, 0, 0.339], ["Hf", "4j", 0.5, 0, 0.1683], ["Ru", "4h", 0, 0.2588, 0.5], ["Ru", "8l", 0, 0.246, 0.1693], ["In", "2d", 0.5, 0, 0.5]], "relaxed_in": "r²SCAN", "starting_structure": "a guess, made by putting other elements into another crystal's structure, and relaxing or resizing it with learned potentials"}, "ground_state": {"method": "r²SCAN", "program": "dft", "energy_above_hull_meV_per_atom": 0, "magnetic_order": "none"}, "notes_on_the_results": {"notes": ["The plasma frequency is 3.97 eV along b, 3.55 along a and 3.53 along c, with a root mean square of 3.69. On their own k-mesh, these sums have 0.21 states per eV and atom at the Fermi level.", "The resistivity times λ is 21.0 × 10⁻¹⁶ Ω m² along b, 25.8 along a and 26.1 along c, with a harmonic mean of 24.1."]}, "run_times": {"this_property": ["r²SCAN single point with band energies, 5 runs (12 atoms, 240 k-points): from 11 s (bands at 77 k-points) to 40 s (bands at 188 k-points) on 16 vCPUs, summing to 2.2 min.", "BoltzTraP2, band interpolation and Boltzmann transport, 3 runs (12 atoms, 4 bands): from 4 s (77 irreducible k-points) to 5 s (454 irreducible k-points) on 4 vCPUs (Intel Xeon), summing to 13 s.", "Together these used 36 vCPU-minutes."]}}